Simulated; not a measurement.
{"material": "P4/mmm NbIr(101) on R-3m RbSmS₂(10-14)", "family": "metals on semiconductors and insulators", "design": {"substrate": "RbSmS2", "film": "NbIr", "fit": 1}, "method": "One abrupt interface between two stoichiometric slabs in vacuum, at 0 K, with the film strained to the substrate. Indices are on the axes of each space group's standard setting. Each crystal was relaxed beforehand in r²SCAN+rVV10 in VASP. The learned potential PET-MAD ranked its faces and endings, and with D3 chose the arrangement, and but for magnetic metals and some other magnets set the film's thinning and inner displacements and each slab's far face, which DFT holds as they are. r²SCAN+rVV10 in our DFT code (PAW, 480 eV, dipole correction) relaxed up to 6 Å on each side of the interface, and the same atoms of each slab alone, for up to three pairs of endings. The values are those of the pair with the highest work of separation less the cost of its two cuts, which is the potential's less what the bare slabs gain in DFT. Band edges are those of the unstrained bulk crystals in HSE06, plus any spin–orbit shift from r²SCAN in VASP, lined up by the atoms' potentials in each slab's middle, and followed to the interface along any field there.", "check_against_measurements": {"summary": "The barriers were compared with published measurements on 249 pairs, whatever face was measured and with a pair's two barriers related by its measured gap, and were 0.45 eV off for electrons and 0.53 for holes (root mean square), with the largest misses on wide gaps. Their differences between two substrates under one metal beat predicting none, though for electrons only narrowly without the gaps of over 5 eV, but those between two metals on one substrate didn't: they were 0.44 eV off against 0.38, though 70% of those measured at 0.2 eV or more had the right sign. The works were compared with those of 62 pairs, mostly from liquid drops on ceramics or glass and then raised by 28% (the median by which the solid metals' calculated surface energies exceed their liquids' measured surface tensions), and were 0.76 J/m² too high on average, most of all on nitrides, SiC and diamond, and their differences were worse than predicting none (1.04 against 0.54 J/m²). The dipole is unchecked. Where two metals' barriers were calculated to differ by 0.65 eV or more, the measured difference was typically a third of that, so a ranking of metals is the calculation's, and may not hold in real contacts. The 25 electron barriers that were calculated at 0.6 eV or less, with 1.5 eV or more for holes, were 0.5 eV too low on average. About a fifth of the library was added after this comparison: most of its magnets, ordered alloys and semimetals, every crystal of over 24 atoms, and those with Pr, Nd or a noble gas. Eleven electron barriers with those metals, seven of them Cr's, were then 0.77 eV off, or 0.43 without Cr on BN, which was 2.2 eV too low. Three more were stopped unfinished.", "properties": {"electron barrier": {"bar": "missed, with an error in a change of substrate of 0.63 eV, against a bar of 0.40 and 1.31 for predicting no change", "least_change_taken_as_resolved": "0.65 eV"}, "hole barrier": {"bar": "missed, with an error in a change of substrate of 0.80 eV, against a bar of 0.40 and 1.71 for predicting no change", "least_change_taken_as_resolved": "0.8 eV"}}, "failed": {"a barrier's change between two metals on one substrate": "an error of 0.44 eV, against a bar of 0.40 and 0.38 for predicting no change", "work of separation": "an error in a change of 1.04 J/m², against a bar of 0.45 and 0.54 for predicting no change"}}, "known_limit": "Against measurements of liquid metals on crystals with a gap, this method's works of separation did worse than predicting no change. They are those of ideal, clean faces, and can be many times the measured ones, above all on diamond, SiC and nitrides. Where our DFT code holds a lanthanide's 4f shell in the core, it uses pslibrary's PAW files with an added f projector. That projector was set by agreement with VASP, so a repeat in VASP isn't wholly independent.", "warnings": ["The 4f electrons of Sm are held in the core, as for a trivalent atom, by pslibrary's PAW files with an added f projector that was set by agreement with VASP.", "Nothing tests how far the two crystals would react in time, or whether this interface could be grown. Other faces, endings or oxygen contents can give very different values."], "caution": "Some of these results are doubtful; see the notes after them.", "substrate": {"formula": "RbSmS2", "space_group": "R-3m", "lattice_lengths_A": [4.138, 4.138, 22.897], "face": "(10-14)", "cells_in_the_ending": 1, "outer_planes_before_relaxing": "RbSmS, S at 0.4 Å", "on_the_relaxed_bare_face": "each element's outermost atom lies at a depth of 0.0 Å for Rb, 0.0 Å for S and 0.4 Å for Sm", "hse06_gap_eV": 3.09, "r2scan_rvv10_gap_without_spin_orbit_coupling_eV": 2.55, "spin_orbit_coupling_included": true, "bare_ionisation_energy_eV": 5.21, "bare_electron_affinity_eV": 2.12}, "film": {"formula": "NbIr", "space_group": "P4/mmm", "lattice_lengths_A": [2.853, 2.853, 3.857], "face": "(101)", "cells_in_the_ending": 1, "outer_planes_before_relaxing": "NbIr, NbIr at 2.3 Å", "on_the_relaxed_bare_face": "each element's outermost atom lies at a depth of 0.0 Å for Nb and 0.1 Å for Ir", "note": "The lattice lengths are the unstrained crystal's, and the bare levels the strained film's.", "bare_work_function_eV": 4.47}, "fit": "8 cells of NbIr(101) on 3 of RbSmS₂(10-14), with [10-1] along [3-2-1-1], in 111.8 Å² and 168 atoms; the film is strained by +3.5% and −1.4% in the plane and −1.0% along its normal", "values": {"electron_barrier_eV": 0.25, "hole_barrier_eV": 2.84, "work_of_separation_J_per_m2": 1.3, "shortest_distance_across_A": 2.41, "interface_dipole_eV": 2.1}, "standard_errors": {"electron_barrier_eV": 0.2, "hole_barrier_eV": 0.2, "interface_dipole_eV": 0.2}, "definitions": {"electron_barrier_eV": "The substrate's conduction edge less the Fermi level.", "hole_barrier_eV": "The Fermi level less the substrate's valence edge.", "work_of_separation_J_per_m2": "The energy to part the interface into two relaxed slabs, with the film still strained.", "shortest_distance_across_A": "The shortest distance between an atom of the substrate and one of the film.", "interface_dipole_eV": "How far joining raises the film's levels against the substrate's, from where a common vacuum level puts them.", "standard_errors": "Rough allowances for tied endings, a field in a slab, charge in r²SCAN's bands or a semimetal's gap on the k-mesh. They aren't statistical, and leave out the method's own error."}, "search": ["the learned potential PET-MAD, with D3's dispersion, relaxed 32 placings, and has a work of separation of 1.32 J/m² for this one", "RbSmS₂ ends, before relaxing and in one cell of its face, in RbSmS, S at 0.4 Å", "NbIr ends, before relaxing and in one cell of its face, in NbIr, NbIr at 2.3 Å", "NbIr's (101) is (111) on the fcc-like axes that are often used for it", "the potential has no spin, and was given Y in place of Sm"], "other_endings": [], "bonding": "shortest distance across 2.41 Å (Ir–S, the film's atom first); contacts within 1.17 times their covalent radii and 0.7 Å of both atoms' shortest: Ir–S 3.6 per nm² at 2.41–2.55 Å, Nb–S 7.2 per nm² at 2.58–2.98 Å, Ir–Sm 3.6 per nm² at 2.75–3.29 Å, Ir–Rb 1.8 per nm² at 3.07–3.42 Å, Nb–Sm 1.8 per nm² at 3.07–3.09 Å, Nb–Rb 1.8 per nm² at 3.25–3.49 Å", "structure": {"cell_A": [[4.138, 9.005, 0.0], [-8.277, 9.005, 0.0], [0.0, 0.0, 43.2]], "symbols": "S Rb Sm S S Rb Sm S S Rb Sm S S Rb Sm S S Rb Sm S S Rb Sm S S Rb Sm S S Rb Sm S S Rb Sm S S Rb Sm S S Rb Sm S S Rb Sm S S Rb Sm S S Rb Sm S S Rb Sm S S Rb Sm S S Rb Sm S S Rb Sm S Nb Ir Nb Ir Nb Ir Nb Ir Nb Ir Nb Ir Nb Ir Nb Ir Nb Ir Nb Ir Nb Ir Nb Ir Nb Ir Nb Ir Nb Ir Nb Ir Nb Ir Nb Ir Nb Ir Nb Ir Nb Ir Nb Ir Nb Ir Nb Ir Nb Ir Nb Ir Nb Ir Nb Ir Nb Ir Nb Ir Nb Ir Nb Ir Nb Ir Nb Ir Nb Ir Nb Ir Nb Ir Nb Ir Nb Ir Nb Ir Nb Ir Nb Ir Nb Ir Nb Ir Nb Ir Nb Ir Nb Ir Nb Ir", "substrate_atoms": 72, "positions_from_the_learned_potential_A": [[-4.14, 11.27, 7.02], [-6.2, 8.54, 7.0], [-2.07, 12.98, 7.44], [-4.14, 5.89, 7.44], [-2.07, 13.09, 10.07], [-4.14, 10.41, 10.18], [-4.14, 14.99, 10.19], [-6.21, 7.82, 10.4], [-4.14, 14.9, 12.95], [-2.07, 12.3, 13.17], [-6.21, 7.8, 13.17], [-0.0, 9.71, 13.38], [-6.21, 7.79, 15.99], [-4.14, 14.21, 16.2], [-4.14, 9.7, 16.2], [-2.07, 11.61, 16.42], [-4.19, 9.67, 18.9], [-6.24, 6.99, 19.17], [-2.12, 11.47, 19.17], [-0.0, 13.31, 19.43], [-2.19, 11.16, 21.96], [-4.36, 8.68, 21.88], [-4.04, 13.2, 22.26], [-2.09, 15.16, 22.4], [0.0, 2.27, 7.02], [2.07, 8.54, 7.0], [-6.21, 12.98, 7.44], [-4.14, 14.89, 7.44], [-6.21, 13.09, 10.07], [0.0, 1.41, 10.18], [-0.0, 5.98, 10.19], [2.07, 7.82, 10.4], [0.0, 5.89, 12.95], [-6.21, 12.3, 13.17], [2.07, 7.8, 13.17], [-4.14, 9.71, 13.38], [2.07, 7.79, 15.99], [0.0, 5.2, 16.2], [0.0, 0.7, 16.2], [-6.21, 11.61, 16.42], [-0.02, 0.74, 18.93], [2.15, 7.03, 19.21], [-6.19, 11.6, 19.17], [-4.11, 13.38, 19.43], [-6.2, 11.56, 21.97], [0.03, 0.17, 21.97], [0.19, 4.69, 22.34], [2.51, 6.37, 22.76], [0.0, 11.27, 7.02], [-2.06, 8.54, 7.0], [-2.07, 3.98, 7.44], [0.0, 5.89, 7.44], [-2.07, 4.09, 10.07], [0.0, 10.41, 10.18], [-4.14, 5.98, 10.19], [-2.07, 7.82, 10.4], [-4.14, 5.89, 12.95], [-2.07, 3.3, 13.17], [-2.07, 7.8, 13.17], [-0.0, 0.71, 13.38], [-2.07, 7.79, 15.99], [-4.14, 5.2, 16.2], [0.0, 9.7, 16.2], [-2.07, 2.61, 16.42], [0.08, 9.68, 18.97], [-2.13, 7.0, 19.23], [-2.05, 2.58, 19.04], [-0.03, 4.45, 19.54], [-1.93, 2.79, 22.85], [-0.14, 8.72, 21.96], [-0.23, 13.14, 22.14], [-2.36, 6.12, 22.58], [-3.8, 15.62, 36.2], [0.02, 0.45, 36.15], [-6.83, 9.16, 33.92], [3.31, 7.51, 33.97], [-6.03, 10.8, 31.65], [-0.08, 0.1, 31.65], [-3.23, 16.89, 29.38], [0.65, 1.7, 29.38], [-6.63, 9.52, 27.15], [3.46, 7.71, 27.06], [-3.62, 15.74, 24.64], [0.21, 0.5, 24.98], [-5.87, 11.12, 36.2], [2.09, 4.95, 36.15], [-4.76, 13.67, 33.92], [1.24, 3.01, 33.97], [-3.96, 15.3, 31.65], [1.99, 4.61, 31.65], [-5.3, 12.39, 29.38], [2.72, 6.2, 29.38], [-4.57, 14.0, 27.1], [1.43, 3.3, 27.04], [-5.84, 11.27, 24.59], [2.14, 4.93, 24.75], [-0.18, 3.24, 36.2], [-0.49, 6.08, 36.15], [0.93, 5.79, 33.92], [-1.34, 4.13, 33.97], [1.73, 7.42, 31.65], [-0.6, 5.73, 31.65], [0.39, 4.51, 29.38], [0.13, 7.32, 29.38], [1.12, 6.09, 27.09], [-1.22, 4.39, 27.05], [-0.21, 3.17, 24.9], [-0.31, 6.24, 24.9], [1.89, 7.74, 36.2], [1.57, 10.58, 36.15], [-1.14, 1.28, 33.92], [0.73, 8.64, 33.97], [-0.34, 2.92, 31.65], [1.47, 10.24, 31.65], [2.46, 9.01, 29.38], [-1.94, 2.82, 29.38], [-0.97, 1.61, 27.12], [0.89, 8.91, 27.09], [2.11, 7.86, 24.86], [1.62, 10.46, 24.76], [-2.77, 4.37, 36.2], [-3.08, 7.2, 36.15], [-1.66, 6.91, 33.92], [-3.93, 5.26, 33.97], [-0.86, 8.55, 31.65], [-3.19, 6.86, 31.65], [-2.2, 5.64, 29.38], [-2.45, 8.45, 29.38], [-1.45, 7.2, 27.13], [-3.77, 5.53, 27.02], [-2.56, 4.62, 24.69], [-2.88, 7.41, 24.81], [-0.7, 8.87, 36.2], [-1.01, 11.7, 36.15], [0.41, 11.42, 33.92], [-1.86, 9.76, 33.97], [-2.93, 4.04, 31.65], [-1.12, 11.36, 31.65], [-0.13, 10.14, 29.38], [-0.39, 12.95, 29.38], [0.67, 11.76, 27.05], [-1.73, 10.06, 27.09], [-0.66, 9.01, 25.03], [-0.82, 11.9, 24.87], [-1.22, 14.5, 36.2], [-5.67, 8.33, 36.15], [-4.24, 8.04, 33.92], [-2.38, 15.39, 33.97], [-3.44, 9.67, 31.65], [-5.77, 7.98, 31.65], [-4.78, 6.76, 29.38], [-5.04, 9.58, 29.38], [-3.95, 8.34, 27.1], [-2.24, 15.63, 27.03], [-5.29, 5.78, 24.82], [-5.46, 8.61, 24.98], [-3.28, 10.0, 36.2], [-3.6, 12.83, 36.15], [-2.17, 12.54, 33.92], [-4.45, 10.89, 33.97], [-1.38, 14.17, 31.65], [-3.7, 12.49, 31.65], [-2.71, 11.26, 29.38], [-2.97, 14.08, 29.38], [-1.92, 12.86, 27.14], [-4.32, 11.1, 26.98], [-3.14, 10.34, 24.7], [-3.43, 13.01, 24.96]], "relaxed_positions_A": [[-4.14, 11.27, 7.02], [-6.2, 8.54, 7.0], [-2.07, 12.98, 7.44], [-4.14, 5.89, 7.44], [-2.07, 13.09, 10.07], [-4.14, 10.41, 10.18], [-4.14, 14.99, 10.19], [-6.21, 7.82, 10.4], [-4.14, 14.9, 12.95], [-2.07, 12.3, 13.17], [-6.21, 7.8, 13.17], [0.0, 9.71, 13.38], [-6.21, 7.79, 15.99], [-4.14, 14.21, 16.2], [-4.14, 9.7, 16.2], [-2.07, 11.61, 16.42], [-4.15, 9.67, 18.97], [-6.22, 7.07, 19.29], [-2.09, 11.58, 19.22], [0.04, 13.48, 19.45], [-2.03, 11.28, 21.97], [-4.22, 8.78, 22.04], [-4.0, 13.24, 22.43], [-2.05, 15.28, 22.56], [0.0, 2.27, 7.02], [2.07, 8.54, 7.0], [-6.21, 12.98, 7.44], [-4.14, 14.89, 7.44], [-6.21, 13.09, 10.07], [0.0, 1.41, 10.18], [-0.0, 5.98, 10.19], [2.07, 7.82, 10.4], [0.0, 5.89, 12.95], [-6.21, 12.3, 13.17], [2.07, 7.8, 13.17], [-4.14, 9.71, 13.38], [2.07, 7.79, 15.99], [0.0, 5.2, 16.2], [0.0, 0.7, 16.2], [-6.21, 11.61, 16.42], [-0.02, 0.73, 19.0], [2.15, 7.07, 19.28], [-6.18, 11.64, 19.29], [-4.11, 13.49, 19.48], [-6.15, 11.48, 22.09], [-0.03, 0.15, 22.1], [0.25, 4.63, 22.48], [2.49, 6.4, 23.0], [0.0, 11.27, 7.02], [-2.06, 8.54, 7.0], [-2.07, 3.98, 7.44], [0.0, 5.89, 7.44], [-2.07, 4.09, 10.07], [0.0, 10.41, 10.18], [-4.14, 5.98, 10.19], [-2.07, 7.82, 10.4], [-4.14, 5.89, 12.95], [-2.07, 3.3, 13.17], [-2.07, 7.8, 13.17], [0.0, 0.71, 13.38], [-2.07, 7.79, 15.99], [-4.14, 5.2, 16.2], [0.0, 9.7, 16.2], [-2.07, 2.61, 16.42], [0.09, 9.7, 19.01], [-2.07, 7.11, 19.32], [-2.03, 2.65, 19.11], [0.0, 4.54, 19.57], [-1.96, 2.82, 23.06], [0.02, 8.87, 22.08], [-0.14, 13.27, 22.25], [-2.12, 6.26, 23.03], [-3.88, 15.82, 36.38], [-0.06, 0.64, 36.33], [-6.91, 9.36, 34.1], [3.23, 7.7, 34.15], [-6.11, 10.99, 31.82], [-0.16, 0.3, 31.82], [-3.31, 17.09, 29.55], [0.57, 1.89, 29.55], [-6.73, 9.61, 27.3], [3.35, 7.85, 27.26], [-3.84, 15.75, 24.89], [0.06, 0.49, 25.15], [-5.95, 11.32, 36.38], [2.01, 5.14, 36.33], [-4.84, 13.86, 34.1], [1.16, 3.2, 34.15], [-4.04, 15.49, 31.82], [1.9, 4.8, 31.82], [-5.38, 12.58, 29.55], [2.64, 6.39, 29.55], [-4.7, 14.1, 27.28], [1.33, 3.43, 27.24], [-5.96, 11.3, 24.77], [2.0, 4.96, 24.94], [-0.26, 3.44, 36.38], [-0.58, 6.27, 36.33], [0.85, 5.98, 34.1], [-1.43, 4.33, 34.15], [1.65, 7.61, 31.82], [-0.68, 5.93, 31.82], [0.31, 4.7, 29.55], [0.05, 7.52, 29.55], [1.01, 6.19, 27.25], [-1.31, 4.51, 27.23], [-0.28, 3.18, 25.13], [-0.54, 6.14, 25.02], [1.81, 7.94, 36.38], [1.49, 10.77, 36.33], [-1.22, 1.48, 34.1], [0.64, 8.83, 34.15], [-0.42, 3.11, 31.82], [1.39, 10.43, 31.82], [2.38, 9.21, 29.55], [-2.02, 3.02, 29.55], [-1.06, 1.68, 27.3], [0.78, 9.03, 27.3], [1.93, 7.84, 25.07], [1.51, 10.52, 24.98], [-2.85, 4.56, 36.38], [-3.16, 7.4, 36.33], [-1.74, 7.11, 34.1], [-4.01, 5.45, 34.15], [-0.94, 8.74, 31.82], [-3.27, 7.05, 31.82], [-2.28, 5.83, 29.55], [-2.54, 8.64, 29.55], [-1.57, 7.29, 27.3], [-3.89, 5.61, 27.2], [-2.75, 4.56, 24.92], [-3.07, 7.38, 25.05], [-0.78, 9.06, 36.38], [-1.09, 11.9, 36.33], [0.33, 11.61, 34.1], [-1.94, 9.96, 34.15], [-3.01, 4.24, 31.82], [-1.2, 11.55, 31.82], [-0.21, 10.33, 29.55], [-0.47, 13.15, 29.55], [0.53, 11.82, 27.22], [-1.82, 10.16, 27.3], [-0.75, 9.0, 25.24], [-1.05, 11.84, 25.07], [-1.3, 14.69, 36.38], [-5.75, 8.52, 36.33], [-4.33, 8.23, 34.1], [-2.46, 15.58, 34.15], [-3.53, 9.87, 31.82], [-5.85, 8.18, 31.82], [-4.86, 6.96, 29.55], [-5.12, 9.77, 29.55], [-4.13, 8.44, 27.31], [-2.34, 15.76, 27.25], [-5.46, 5.76, 25.02], [-5.64, 8.54, 25.14], [-3.37, 10.19, 36.38], [-3.68, 13.02, 36.33], [-2.26, 12.73, 34.1], [-4.53, 11.08, 34.15], [-1.46, 14.37, 31.82], [-3.79, 12.68, 31.82], [-2.8, 11.46, 29.55], [-3.05, 14.27, 29.55], [-2.06, 12.95, 27.34], [-4.44, 11.25, 27.22], [-3.37, 10.29, 25.08], [-3.57, 13.01, 25.14]], "largest_force_eV_per_A": 0.061}, "notes_on_the_results": {"warnings": ["The Fermi level has reached r²SCAN's own conduction band, whose carriers hold it back, so the barriers are less sure. The edges are read just behind the relaxed atoms."]}, "run_times": ["structure search with the learned potential PET-MAD and D3 (168 atoms): 264 s on 16 vCPUs (AMD EPYC).", "r²SCAN+rVV10 potentials and edges of a bulk crystal in our DFT code (4 atoms): 11 s on 16 vCPUs (AMD EPYC).", "HSE06 band edges of a bulk crystal in our DFT code (4 atoms): 29 s on 16 vCPUs (AMD EPYC).", "r²SCAN+rVV10 relaxation of a slab in our DFT code, 3 runs (72 to 168 atoms): 72 to 2,153 s each on 16 vCPUs (AMD EPYC, Intel Xeon).", "r²SCAN+rVV10 single point of a slab in our DFT code (168 atoms): 338 s on 60 vCPUs (AMD EPYC).", "r²SCAN+rVV10 single point of a slab in our DFT code, 2 runs (72 to 96 atoms): 73 to 160 s each on 16 vCPUs (AMD EPYC)."]}